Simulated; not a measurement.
{"material": "amorphous Si₅₇Y₄₃ oxide", "family": "silicate, aluminate and oxynitride glasses", "design": {"Al": 0, "Mg": 0, "Sr": 0, "La": 0, "Y": 43, "Sc": 0, "Ta": 0, "Ti": 0, "nitrogen": 0}, "nominal_atomic_percent": {"Si": 20.47, "Y": 15.44, "O": 64.09}, "method": "One small cell of this glass, which a learned potential quenched from the melt. r²SCAN in the DFT code relaxed the atoms without spin, in a cell whose volume the potential had set, and HSE06 was run on the result. A gap lies between a cell's highest filled and lowest empty levels at Γ, so tail and defect states count. The formation energy is from the elements' crystals and O₂ and N₂ molecules, with no correction. The quench is many orders of magnitude faster than any real melt's, and the glass has no hydrogen or pores, so a deposited film may be denser or lighter. This composition may crystallise or unmix when it is really melted.", "check_against_measurements": "None of these values has been checked against measurements.", "atoms_in_the_cell": {"O": 50, "Si": 16, "Y": 12}, "shows_crystalline_order": false, "formation_energy_ev_per_atom": -3.321, "r2scan_gap_ev": 4.944, "hse06_gap_ev": 6.039, "relaxation": {"converged": true, "steps": 6, "energy_change_ev": -0.083, "largest_force_left_ev_per_angstrom": 0.041}, "structure_from_the_learned_potential": {"cubic_cell_side_angstrom": 10.227, "positions_angstrom": {"O": [[9.625, 8.345, 1.942], [3.673, 5.263, 0.554], [9.699, 3.056, 6.564], [9.602, 3.503, 3.844], [1.448, 1.432, 8.596], [5.124, 1.344, 3.449], [3.445, 10.042, 8.234], [2.325, 7.568, 0.176], [2.048, 7.188, 7.746], [9.408, 0.511, 3.199], [10.127, 6.717, 9.473], [3.939, 3.599, 2.688], [9.498, 7.372, 7.07], [6.452, 9.276, 2.375], [7.412, 7.064, 8.764], [3.59, 2.405, 7.59], [5.131, 0.806, 6.375], [4.879, 7.345, 1.218], [7.079, 9.148, 5.905], [1.279, 9.35, 3.662], [6.216, 3.233, 7.162], [3.844, 5.143, 7.786], [3.798, 9.608, 1.897], [8.959, 3.994, 1.314], [6.515, 3.486, 3.377], [6.753, 4.075, 10.196], [10.151, 5.855, 2.64], [2.939, 2.177, 0.729], [9.68, 10.129, 6.096], [2.142, 1.798, 3.392], [0.812, 9.136, 8.989], [5.072, 5.918, 3.772], [0.984, 4.311, 8.448], [9.072, 7.561, 4.36], [7.568, 6.535, 2.559], [2.914, 6.489, 5.474], [4.791, 7.404, 7.263], [2.142, 0.69, 5.992], [7.843, 0.334, 7.906], [7.828, 1.429, 5.219], [7.879, 1.636, 0.796], [6.961, 5.652, 5.884], [4.509, 3.173, 5.243], [1.312, 3.817, 1.94], [2.818, 6.757, 2.732], [5.376, 9.542, 10.073], [0.68, 0.175, 1.086], [8.685, 5.016, 7.991], [4.412, 8.293, 4.402], [9.097, 2.83, 9.183]], "Si": [[2.612, 1.007, 7.516], [0.191, 9.691, 2.466], [5.008, 2.928, 3.727], [2.562, 2.794, 2.189], [10.057, 4.256, 2.477], [5.235, 9.003, 1.351], [1.224, 7.602, 9.13], [9.092, 7.066, 2.807], [3.778, 6.827, 4.079], [8.065, 3.149, 0.248], [8.06, 0.166, 6.279], [8.901, 6.646, 8.347], [3.422, 6.544, 7.081], [3.329, 6.706, 1.168], [9.79, 3.786, 7.999], [4.961, 2.375, 6.618]], "Y": [[0.287, 1.618, 4.857], [2.653, 10.224, 0.092], [7.305, 1.0, 2.858], [6.185, 5.403, 7.911], [0.471, 8.254, 5.659], [9.626, 0.57, 9.316], [7.824, 3.727, 5.403], [6.719, 7.4, 4.63], [2.796, 3.778, 9.285], [3.471, 0.02, 4.088], [5.958, 5.224, 1.812], [5.664, 9.395, 7.882]]}}, "structure_relaxed_by_dft": {"cubic_cell_side_angstrom": 10.227, "positions_angstrom": {"O": [[9.605, 8.357, 1.921], [3.662, 5.249, 0.568], [9.685, 3.078, 6.594], [9.623, 3.513, 3.845], [1.474, 1.473, 8.596], [5.117, 1.32, 3.418], [3.449, 10.037, 8.192], [2.319, 7.568, 0.193], [2.071, 7.171, 7.785], [9.419, 0.512, 3.186], [10.115, 6.76, 9.479], [3.942, 3.592, 2.696], [9.53, 7.361, 7.064], [6.434, 9.253, 2.367], [7.408, 7.129, 8.729], [3.627, 2.389, 7.603], [5.22, 0.804, 6.416], [4.866, 7.333, 1.234], [7.095, 9.141, 5.91], [1.267, 9.331, 3.659], [6.239, 3.266, 7.146], [3.85, 5.139, 7.779], [3.764, 9.584, 1.929], [8.96, 3.973, 1.329], [6.503, 3.474, 3.379], [6.753, 4.062, 0.01], [10.146, 5.864, 2.642], [2.942, 2.189, 0.727], [9.691, 10.116, 6.066], [2.126, 1.799, 3.37], [0.863, 9.156, 8.977], [5.072, 5.94, 3.785], [0.957, 4.336, 8.491], [9.039, 7.578, 4.324], [7.565, 6.522, 2.537], [2.903, 6.464, 5.478], [4.802, 7.387, 7.235], [2.144, 0.725, 5.985], [7.878, 0.32, 7.905], [7.855, 1.43, 5.221], [7.873, 1.61, 0.794], [6.984, 5.669, 5.882], [4.517, 3.11, 5.24], [1.32, 3.835, 1.935], [2.806, 6.743, 2.742], [5.263, 9.547, 10.085], [0.71, 0.174, 1.084], [8.668, 5.043, 8.024], [4.361, 8.296, 4.426], [9.078, 2.826, 9.189]], "Si": [[2.615, 1.011, 7.507], [0.198, 9.691, 2.451], [5.004, 2.894, 3.721], [2.558, 2.803, 2.182], [10.066, 4.258, 2.474], [5.195, 8.993, 1.37], [1.23, 7.616, 9.143], [9.08, 7.073, 2.78], [3.764, 6.828, 4.085], [8.059, 3.13, 0.266], [8.074, 0.157, 6.278], [8.904, 6.674, 8.346], [3.42, 6.538, 7.08], [3.314, 6.696, 1.179], [9.767, 3.811, 8.03], [5.001, 2.368, 6.629]], "Y": [[0.278, 1.624, 4.846], [2.714, 10.227, 0.077], [7.3, 0.962, 2.865], [6.181, 5.445, 7.876], [0.452, 8.243, 5.616], [9.657, 0.569, 9.322], [7.829, 3.732, 5.403], [6.71, 7.413, 4.63], [2.786, 3.761, 9.253], [3.442, 0.026, 4.078], [5.944, 5.21, 1.825], [5.677, 9.387, 7.886]]}}, "run_times": ["a learned potential's quench at 7 K/ps in LAMMPS, 4 melts to a run, 4 runs (401 atoms): 3,517 to 3,885 s each on 4 vCPUs (AMD EPYC).", "a learned potential's quench of 6 small cells in LAMMPS (78 atoms): 255 s on 4 vCPUs (AMD EPYC).", "r²SCAN relaxation, 6 runs (78 atoms): 23 to 59 s each on 16 vCPUs (AMD EPYC, Intel Xeon).", "r²SCAN single point, 6 runs (78 atoms): 5 to 14 s each on 16 vCPUs (AMD EPYC, Intel Xeon).", "HSE06 single point, 6 runs (78 atoms): 13 to 38 s each on 16 vCPUs (AMD EPYC, Intel Xeon)."]}